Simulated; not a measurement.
{"property": "migration barrier, by several methods", "host": "GaAs", "host_structure": "zinc-blende", "defect": "interstitial B", "charge": -1, "unpaired_electrons": 0, "definition": "The highest point of the lowest path that was found on which the guest can travel without end in at least one direction, counted from the defect's lowest form (a form is a relaxed local minimum), at a fixed charge and spin. As for diffusion in equilibrium, the path needn't pass through that form, though a guest that starts there has to get out of it first. The guest may take a host atom's site while that atom stays beside it (within 3.3 Å for the lowest form, unless the path has a lower one, and about 4.7 Å on the way, or 0.3 Å more in the larger cell). It leaves out the energy to form the defect, and any trapping at others. That path is r²SCAN's, for travel in all three dimensions. A rough first look in r²SCAN tried the charges +3, +1 and −1. This one was taken as the lowest of those over part of the gap. It needn't be the stable one at a given Fermi level.", "in_every_method": "The structures are r²SCAN's, in fixed supercells on the host's r²SCAN lattice, and the other methods' values are at those. A method shares the doubts of those that it builds on. There is no zero-point, thermal or spin–orbit term, and the two functionals have no added dispersion term. The values are for supercells with no spin polarisation, and a state with opposite moments on two parts of the defect can be lower. A charged cell has a uniform background, and no correction, which would nearly cancel in a barrier.", "check_against_measurements": "The measured barriers were of guests and vacancies, mostly in silicon, all under 2.1 eV, and none of a halogen. RPA+ and CCSD(T) came no nearer than r²SCAN. The search can miss a lower form or path, which no later method would mend, and a measured barrier can include trapping or be along a harder direction.", "methods": [{"method": "r²SCAN", "program": "dft", "how": "Plane-wave PAW DFT, on the host's r²SCAN lattice, with the supercell fixed and all atoms free. Forms were relaxed from many starts and joined by climbing-image elastic bands, in r²SCAN at 420 eV, in 64 sites with 2×2×2 k-points. The search then went on from its low forms and hops in 216 sites with one mean-value k-point. In all it took 115 relaxations and 102 bands in r²SCAN. r²SCAN's barrier is from single points on the deciding structures, at 520 eV with 2×2×2 k-points. Those runs were made earlier, and aren't among the times below.", "known_error": "It missed 20 measured barriers in covalent semiconductors by 0.11 eV on average (at worst 0.75 too low).", "barrier_eV": 0.9}, {"method": "HSE06", "program": "dft", "how": "r²SCAN's value, plus the change from r²SCAN to HSE06 in self-consistent single points, in 64 sites at 520 eV with 2×2×2 k-points.", "known_error": "It missed 20 measured barriers in covalent semiconductors by 0.14 eV on average (at worst 0.76 too low).", "barrier_eV": 0.98}, {"method": "RPA+ on r²SCAN's orbitals", "program": "dft", "how": "r²SCAN's value, plus the change from r²SCAN to exact exchange with random-phase correlation and a local short-range correction, evaluated once on r²SCAN's orbitals. That is for the whole cell of 64 sites at 500 eV, without the cores' correlation, at the one k-point (½, ½, 0).", "known_error": "It missed 19 measured barriers in covalent semiconductors by 0.11 eV on average (at worst 0.78 too low). Another k-point moved its change by up to 0.24 eV in a test with a small gap, and by 0.03 or less in four others.", "barrier_eV": 0.85, "each_run_with_its_scf": ["32.9 minutes on 32 vCPUs, with 25 GiB", "33.5 minutes on 32 vCPUs, with 25 GiB"]}, {"method": "RPA+ on HSE06's orbitals", "program": "dft", "how": "HSE06's value, plus the change from HSE06 to exact exchange with random-phase correlation and a local short-range correction, evaluated once on HSE06's orbitals. That is for the whole cell of 64 sites at 500 eV, without the cores' correlation, at the one k-point (½, ½, 0).", "known_error": "It missed 20 measured barriers in covalent semiconductors by 0.11 eV on average (at worst 0.77 too low). Other k-points moved its change by up to 0.05 eV in five hops in Si and Ge.", "barrier_eV": 0.86, "each_run_with_its_scf": ["42.5 minutes on 32 vCPUs, with 32 GiB", "46.7 minutes on 32 vCPUs, with 32 GiB"]}, {"method": "CCSD(T) embedded in RPA+", "program": "dft", "how": "The value in RPA+ on HSE06's orbitals, plus the change when coupled cluster with singles, doubles and perturbative triples replaces it for 70 electrons on and around 1 B, 3 Ga and 2 As, in the same cell and at the same k-point. It keeps about 8 to 11 virtual natural orbitals for each occupied one, with an MP2 correction for more. The rest of the crystal stays in RPA+.", "known_error": "It missed 20 measured barriers in covalent semiconductors by 0.11 eV on average (at worst 0.73 too low). A larger region or more virtual orbitals moved it by up to 0.03 eV in five simple closed-shell hops.", "doubts": ["Some of these results are doubtful; see the notes after them."], "barrier_eV": 0.88, "each_run_with_its_scf_and_rpa": ["103.4 minutes on 32 vCPUs, with 43 GiB", "104.3 minutes on 32 vCPUs, with 43 GiB"], "notes_on_the_results": {"doubts": ["The region's orbitals weren't clearly set apart from the rest in both structures, so the two regions may not be alike."]}}], "warnings_in_those_runs": {"correlation_precision": "With these settings, the correlated method runs partly below double precision."}, "structures": {"about": "r²SCAN's places in the smaller cell, in Å, of the atoms near the change, at the minimum and then at the saddle, where like atoms are paired by nearness. The saddle needn't lie beside the minimum, so the arrows needn't show a single hop, and an atom's periodic image may be nearer to the guest than the place that is shown. A star marks CCSD(T)'s region.", "unit_cell_ang": [[5.667, 0.0, 0.0], [0.0, 5.667, 0.0], [0.0, 0.0, 5.667]], "supercell_ang": [[0.0, -11.334, 0.0], [-11.334, 0.0, 0.0], [0.0, 0.0, -11.334]], "atoms": ["B* 0.00 0.00 0.00 → -0.47 -0.14 -0.96", "Ga* -0.43 1.89 0.43 → -0.32 1.12 0.59", "As* -1.75 -0.62 -0.89 → -2.35 -0.79 -1.39", "As* 0.90 -0.61 1.75 → 1.03 -0.36 2.00", "Ga* 1.47 0.49 -1.47 → 1.77 0.70 -2.00", "Ga* -0.51 -1.96 -2.49 → -0.27 -1.76 -2.43", "As -2.00 2.67 2.00 → -1.91 2.43 1.90", "As 1.10 2.92 -1.09 → 0.95 2.67 -0.85", "Ga -3.31 -1.83 0.51 → -3.41 -1.78 0.52", "Ga -3.18 0.99 -2.25 → -3.42 1.11 -2.43", "Ga 2.50 -1.96 0.51 → 2.39 -1.83 0.57"]}, "run_times": ["r²SCAN single point, in the DFT code, 2 runs (65 atoms): 40 to 46 s each on 16 vCPUs (AMD EPYC).", "HSE06 single point, in the DFT code, 2 runs (65 atoms): 176 to 200 s each on 16 vCPUs (AMD EPYC).", "RPA+ single point on r²SCAN's orbitals, in the DFT code, 2 runs (65 atoms): 1,974 to 2,009 s each on 32 vCPUs (AMD EPYC).", "RPA+ single point on HSE06's orbitals, in the DFT code, 2 runs (65 atoms): 2,554 to 2,806 s each on 32 vCPUs (AMD EPYC).", "CCSD(T) within RPA+ single point on HSE06's orbitals, in the DFT code, 2 runs (65 atoms): 6,206 to 6,258 s each on 32 vCPUs (AMD EPYC)."]}